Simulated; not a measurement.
{"series": "Reactions of Ru(cyclo[CHCHCHCHN])(EtCp), by its Ru–cyclo[NCHCHCHCH], at models of a dielectric's sites", "what_changes": "the site", "about": "These values are gathered from the members' own records, and the series may have further members that aren't given here. A pair of members is compared in the methods that have both. The methods disagree on it if two put it in opposite orders, each by more than any stated margin, and it's otherwise too close to tell if one is within that margin. Signs are counted likewise. A percentage is null where the mean size is within the margin. Agreement between methods doesn't show that they're right.", "quantities": [{"quantity": "the reaction's enthalpy at 298 K, in kJ/mol", "methods_and_checks": ["Single points in def2-TZVPD in PySCF, on ωB97X-D3(BJ) structures (or in a few cases ωB97X-V's) that the learned potential OrbMol-v2 proposed, with harmonic thermal terms. Each is one reaction of free molecules in the gas, which was listed by rule, and the pair may react faster in another way. Against measurements on small molecules, ωB97M-V missed three of our five marks. Its reaction enthalpies are off by 7 kJ/mol on average (8%) in 27 cases with no transition metal, which passed, and by 20 (24%) in 14 with one, which missed. Its 16 rates of abstraction are off threefold on average, which passed. Its 12 other rates are off twentyfold, and their changes between like cases by 106%, which missed. The worst are its only two of transition metals: Ti(NMe2)4 with NH3 is ten million times too slow, for no known reason, and Fe(CO)4 with H2, which changes spin, 20,000 times too fast. Its 20 activation energies are off by 7 kJ/mol (42%), which missed. In that order CCSD(T), which lacks that Ti case, is off by 6%, 16%, elevenfold, eightfold and 21%. Four more cases have no calculated rate. Nearly all the rates are of silanes and germanes, and none is of Mo, W, Ru, Rh or Ir, nor of an exchange between centres, a silylation, an addition to an oxo or a transfer of O. The second reactant is a small molecule that stands for one site of a surface, and its other groups only cap the bonds that would go on into the solid. It's free in the gas, so it lacks the solid's stiffness, crowding and neighbouring sites, and a cap that bends round and binds can set a value or a trend. Each molecule is taken as a monomer, though some dimerise, as many of Al's do. No site's model was checked against a measurement on a surface. So a small difference between two sites may be chance."], "members": [{"member": "a fluoride (silica, as SiF(OSiH3)3), at its Si–F: Ru(cyclo[CHCHCHCHN])(EtCp) + SiF(OSiH3)3 → Ru(EtCp)F + Si(OSiH3)3(cyclo[NCHCHCHCH]) (EtCp is ethylcyclopentadienyl, C7H9)", "ωB97M-V": 237.4, "PW6B95-D3(BJ)": 240.0, "PBE0-D3(BJ)": 232.3, "r²SCAN-D4": 224.2}, {"member": "a hydride (silica, as SiH(OSiH3)3), at its Si–H: Ru(cyclo[CHCHCHCHN])(EtCp) + SiH(OSiH3)3 → RuH(EtCp) + Si(OSiH3)3(cyclo[NCHCHCHCH]) (EtCp is ethylcyclopentadienyl, C7H9)", "note": "Its own record has doubts.", "ωB97M-V": 196.4, "PW6B95-D3(BJ)": 205.8, "PBE0-D3(BJ)": 196.5, "r²SCAN-D4": 193.5}, {"member": "a hydride on nitride (silicon nitride, as SiH(NH2)3), at its Si–H: Ru(cyclo[CHCHCHCHN])(EtCp) + SiH(NH2)3 → RuH(EtCp) + Si(NH2)3(cyclo[NCHCHCHCH]) (EtCp is ethylcyclopentadienyl, C7H9)", "ωB97M-V": 188.0, "PW6B95-D3(BJ)": 195.6, "PBE0-D3(BJ)": 188.8, "r²SCAN-D4": 186.4}, {"member": "a lone silanol (silica, as Si(OH)(OSiH3)3), at its Si–OH: Ru(cyclo[CHCHCHCHN])(EtCp) + Si(OH)(OSiH3)3 → Ru(EtCp)(OH) + Si(OSiH3)3(cyclo[NCHCHCHCH]) (EtCp is ethylcyclopentadienyl, C7H9)", "ωB97M-V": 220.4, "PW6B95-D3(BJ)": 220.4, "PBE0-D3(BJ)": 212.8, "r²SCAN-D4": 203.8}, {"member": "a methyl (a low-k SiOCH, as Si(CH3)(OSiH3)3), at its Si–CH3: Ru(cyclo[CHCHCHCHN])(EtCp) + Si(CH3)(OSiH3)3 → Ru(EtCp)(CH3) + Si(OSiH3)3(cyclo[NCHCHCHCH]) (EtCp is ethylcyclopentadienyl, C7H9)", "ωB97M-V": 230.7, "PW6B95-D3(BJ)": 234.6, "PBE0-D3(BJ)": 226.8, "r²SCAN-D4": 220.9}, {"member": "a phenolic hydroxyl (an oxidised carbon mask, or a resist, as C6H5OH), at its H–OC6H5: Ru(cyclo[CHCHCHCHN])(EtCp) + C6H5OH → Ru(OC6H5)(EtCp) + cyclo[CHCHCHCHNH] (EtCp is ethylcyclopentadienyl, C7H9)", "note": "In the product the new group has bent back and binds the metal again (Ru–C 2.29 Å, order 0.21; Ru–C 2.29 Å, order 0.36), which lowers its enthalpy and entropy. A surface may not allow that, unless it's by a neighbouring group of the site itself.", "ωB97M-V": 129.1, "PW6B95-D3(BJ)": 124.5, "PBE0-D3(BJ)": 121.9, "r²SCAN-D4": 107.9}, {"member": "a silanol on nitride (silicon nitride, as Si(OH)(NH2)3), at its H–OSi(NH2)3: Ru(cyclo[CHCHCHCHN])(EtCp) + Si(OH)(NH2)3 → Ru(OSi(NH2)3)(EtCp) + cyclo[CHCHCHCHNH] (EtCp is ethylcyclopentadienyl, C7H9)", "note": "In the product the new group has bent back and binds the metal again (Ru–N 2.20 Å, order 0.39), which lowers its enthalpy and entropy. A surface may not allow that, unless it's by a neighbouring group of the site itself. Its own record has other doubts.", "ωB97M-V": 102.1, "PW6B95-D3(BJ)": 101.0, "PBE0-D3(BJ)": 98.1, "r²SCAN-D4": 89.6}, {"member": "a silanol, in a model with no Si–H (silica, as Si(OH)4), at its H–OSi(OH)3: Ru(cyclo[CHCHCHCHN])(EtCp) + Si(OH)4 → Ru(OSi(OH)3)(EtCp) + cyclo[CHCHCHCHNH] (EtCp is ethylcyclopentadienyl, C7H9)", "note": "In the product the new group has bent back and binds the metal again (Ru–O 2.21 Å, order 0.24), which lowers its enthalpy and entropy. A surface may not allow that, unless it's by a neighbouring group of the site itself.", "ωB97M-V": 130.2, "PW6B95-D3(BJ)": 129.0, "PBE0-D3(BJ)": 130.6, "r²SCAN-D4": 119.5}, {"member": "an amino group (silicon nitride, as Si(NH2)4), at its H–NHSi(NH2)3: Ru(cyclo[CHCHCHCHN])(EtCp) + Si(NH2)4 → Ru(NHSi(NH2)3)(EtCp) + cyclo[CHCHCHCHNH] (EtCp is ethylcyclopentadienyl, C7H9)", "note": "In the product the new group has bent back and binds the metal again (Ru–N 2.21 Å, order 0.38), which lowers its enthalpy and entropy. A surface may not allow that, unless it's by a neighbouring group of the site itself.", "ωB97M-V": 110.6, "PW6B95-D3(BJ)": 108.9, "PBE0-D3(BJ)": 102.5, "r²SCAN-D4": 98.8}, {"member": "an amino group (silicon nitride, as Si(NH2)4), at its Si–NH2: Ru(cyclo[CHCHCHCHN])(EtCp) + Si(NH2)4 → Ru(EtCp)(NH2) + Si(NH2)3(cyclo[NCHCHCHCH]) (EtCp is ethylcyclopentadienyl, C7H9)", "ωB97M-V": 196.5, "PW6B95-D3(BJ)": 195.0, "PBE0-D3(BJ)": 188.4, "r²SCAN-D4": 181.5}, {"member": "an oxygen vacancy, which is an Si–Si bond (silica, as Si(OH)3(Si(OH)3)), at its Si–Si(OH)3: Ru(cyclo[CHCHCHCHN])(EtCp) + Si(OH)3(Si(OH)3) → Ru(Si(OH)3)(EtCp) + Si(OH)3(cyclo[NCHCHCHCH]) (EtCp is ethylcyclopentadienyl, C7H9)", "note": "In the product the new group has bent back and binds the metal again (Ru–O 2.19 Å, order 0.32), which lowers its enthalpy and entropy. A surface may not allow that, unless it's by a neighbouring group of the site itself.", "ωB97M-V": 134.9, "PW6B95-D3(BJ)": 139.6, "PBE0-D3(BJ)": 142.8, "r²SCAN-D4": 131.6}], "agreement": {"margin": 4.0, "all methods": {"on_each_member's_sign": {"agree": 11, "disagree": 0}, "on_each_pair's_order": {"agree": 51, "disagree": 1, "too_close_to_tell": 3}}, "PW6B95-D3(BJ) against ωB97M-V": {"on_each_member's_sign": {"agree": 11, "disagree": 0}, "on_each_pair's_order": {"agree": 52, "disagree": 0, "too_close_to_tell": 3}, "mean_difference": 1.65, "mean_absolute_difference_as_percent_of_the_mean_size": 2.0, "mean_absolute_difference_in_changes_between_members_as_percent_of_their_mean_size": 8.6}, "PBE0-D3(BJ) against ωB97M-V": {"on_each_member's_sign": {"agree": 11, "disagree": 0}, "on_each_pair's_order": {"agree": 52, "disagree": 0, "too_close_to_tell": 3}, "mean_difference": -3.16, "mean_absolute_difference_as_percent_of_the_mean_size": 2.8, "mean_absolute_difference_in_changes_between_members_as_percent_of_their_mean_size": 9.6}, "r²SCAN-D4 against ωB97M-V": {"on_each_member's_sign": {"agree": 11, "disagree": 0}, "on_each_pair's_order": {"agree": 51, "disagree": 1, "too_close_to_tell": 3}, "mean_difference": -10.8, "mean_absolute_difference_as_percent_of_the_mean_size": 6.3, "mean_absolute_difference_in_changes_between_members_as_percent_of_their_mean_size": 12.1}}}, {"quantity": "the enthalpy of the fastest path's highest saddle over the free reactants at 298 K, in kJ/mol", "methods_and_checks": ["Single points in def2-TZVPD in PySCF, on ωB97X-D3(BJ) structures (or in a few cases ωB97X-V's) that the learned potential OrbMol-v2 proposed, with harmonic thermal terms. Each is one reaction of free molecules in the gas, which was listed by rule, and the pair may react faster in another way. Against measurements on small molecules, ωB97M-V missed three of our five marks. Its reaction enthalpies are off by 7 kJ/mol on average (8%) in 27 cases with no transition metal, which passed, and by 20 (24%) in 14 with one, which missed. Its 16 rates of abstraction are off threefold on average, which passed. Its 12 other rates are off twentyfold, and their changes between like cases by 106%, which missed. The worst are its only two of transition metals: Ti(NMe2)4 with NH3 is ten million times too slow, for no known reason, and Fe(CO)4 with H2, which changes spin, 20,000 times too fast. Its 20 activation energies are off by 7 kJ/mol (42%), which missed. In that order CCSD(T), which lacks that Ti case, is off by 6%, 16%, elevenfold, eightfold and 21%. Four more cases have no calculated rate. Nearly all the rates are of silanes and germanes, and none is of Mo, W, Ru, Rh or Ir, nor of an exchange between centres, a silylation, an addition to an oxo or a transfer of O. The second reactant is a small molecule that stands for one site of a surface, and its other groups only cap the bonds that would go on into the solid. It's free in the gas, so it lacks the solid's stiffness, crowding and neighbouring sites, and a cap that bends round and binds can set a value or a trend. Each molecule is taken as a monomer, though some dimerise, as many of Al's do. No site's model was checked against a measurement on a surface. So a small difference between two sites may be chance."]}]}